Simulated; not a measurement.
{"material": "P6/mmm BaAg₅(0001) on F-43m BAs(111)B", "family": "metals on semiconductors and insulators", "design": {"substrate": "BAs", "film": "BaAg5", "fit": 1}, "method": "One abrupt interface between two stoichiometric slabs in vacuum, at 0 K, with the film strained to the substrate. Indices are on the axes of each space group's standard setting. Each crystal was relaxed beforehand in r²SCAN+rVV10 in VASP. The learned potential PET-MAD ranked its faces and endings, and with D3 chose the arrangement, and but for magnetic metals and some other magnets set the film's thinning and inner displacements and each slab's far face, which DFT holds as they are. r²SCAN+rVV10 in our DFT code (PAW, 480 eV, dipole correction) relaxed up to 6 Å on each side of the interface, and the same atoms of each slab alone, for up to three pairs of endings. The values are those of the pair with the highest work of separation less the cost of its two cuts, which is the potential's less what the bare slabs gain in DFT. Band edges are those of the unstrained bulk crystals in HSE06, plus any spin–orbit shift, lined up by the atoms' potentials in each slab's middle, and followed to the interface along any field there. The spin–orbit shifts of BAs are from r²SCAN in VASP. A bare slab's levels follow its field only until a band edge reaches the Fermi level, but the dipole follows it all the way, as the joined cell's levels do.", "check_against_measurements": {"summary": "The barriers were compared with published measurements on 249 pairs, whatever face was measured and with a pair's two barriers related by its measured gap, and were 0.45 eV off for electrons and 0.53 for holes (root mean square), with the largest misses on wide gaps. Their differences between two substrates under one metal beat predicting none, though for electrons only narrowly without the gaps of over 5 eV, but those between two metals on one substrate didn't: they were 0.44 eV off against 0.38, though 70% of those measured at 0.2 eV or more had the right sign. The works were compared with those of 62 pairs, mostly from liquid drops on ceramics or glass and then raised by 28% (the median by which the solid metals' calculated surface energies exceed their liquids' measured surface tensions), and were 0.76 J/m² too high on average, most of all on nitrides, SiC and diamond, and their differences were worse than predicting none (1.04 against 0.54 J/m²). The dipole is unchecked. Where two metals' barriers were calculated to differ by 0.65 eV or more, the measured difference was typically a third of that, so a ranking of metals is the calculation's, and may not hold in real contacts. The 25 electron barriers that were calculated at 0.6 eV or less, with 1.5 eV or more for holes, were 0.5 eV too low on average. About a fifth of the library was added after this comparison: most of its magnets, ordered alloys and semimetals, every crystal of over 24 atoms, and those with Pr, Nd or a noble gas. Eleven electron barriers with those metals, seven of them Cr's, were then 0.77 eV off, or 0.43 without Cr on BN, which was 2.2 eV too low. Three more were stopped unfinished.", "properties": {"electron barrier": {"bar": "missed, with an error in a change of substrate of 0.63 eV, against a bar of 0.40 and 1.31 for predicting no change", "least_change_taken_as_resolved": "0.65 eV"}, "hole barrier": {"bar": "missed, with an error in a change of substrate of 0.80 eV, against a bar of 0.40 and 1.71 for predicting no change", "least_change_taken_as_resolved": "0.8 eV"}}, "failed": {"a barrier's change between two metals on one substrate": "an error of 0.44 eV, against a bar of 0.40 and 0.38 for predicting no change", "work of separation": "an error in a change of 1.04 J/m², against a bar of 0.45 and 0.54 for predicting no change"}}, "known_limit": "Against measurements of liquid metals on crystals with a gap, this method's works of separation did worse than predicting no change. They are those of ideal, clean faces, and can be many times the measured ones, above all on diamond, SiC and nitrides. Our DFT code often warns that a k-mesh, which is shifted off Γ, lacks the crystal's symmetry. For 107 bulk crystals with that warning, the HSE06 gaps were within 0.1 eV of VASP's. Its effect on the slabs is untested.", "warnings": ["Nothing tests how far the two crystals would react in time, or whether this interface could be grown. Other faces, endings or oxygen contents can give very different values."], "caution": "Some of these results are doubtful; see the notes after them.", "substrate": {"formula": "BAs", "space_group": "F-43m", "lattice_lengths_A": [4.78, 4.78, 4.78], "face": "(111)B", "cells_in_the_ending": 4, "outer_planes_before_relaxing": "As₃, B₄ at 0.7 Å, As₄ at 2.8 Å", "on_the_relaxed_bare_face": "each element's outermost atom lies at a depth of 0.0 Å for As and 1.0 Å for B", "hse06_gap_eV": 1.75, "r2scan_rvv10_gap_without_spin_orbit_coupling_eV": 1.34, "spin_orbit_coupling_included": true, "bare_ionisation_energy_eV": null, "bare_electron_affinity_eV": null}, "film": {"formula": "BaAg5", "space_group": "P6/mmm", "lattice_lengths_A": [5.825, 5.825, 4.541], "face": "(0001)", "cells_in_the_ending": 1, "outer_planes_before_relaxing": "BaAg₂, Ag₃ at 2.3 Å", "on_the_relaxed_bare_face": "each element's outermost atom lies at a depth of 0.0 Å for Ba and 0.4 Å for Ag", "note": "The lattice lengths are the unstrained crystal's, and the bare levels the strained film's.", "bare_work_function_eV": 2.96}, "fit": "4 cells of BaAg₅(0001) on 12 of BAs(111)B, with [2-1-10] along [1-21], in 118.7 Å² and 264 atoms; the film is strained by +0.5% and +0.5% in the plane and −0.3% along its normal", "values": {"electron_barrier_eV": 0.88, "hole_barrier_eV": 0.88, "work_of_separation_J_per_m2": 2.14, "shortest_distance_across_A": 2.53, "interface_dipole_eV": -1.67}, "standard_errors": {}, "definitions": {"electron_barrier_eV": "The substrate's conduction edge less the Fermi level.", "hole_barrier_eV": "The Fermi level less the substrate's valence edge.", "work_of_separation_J_per_m2": "The energy to part the interface into two relaxed slabs, with the film still strained.", "shortest_distance_across_A": "The shortest distance between an atom of the substrate and one of the film.", "interface_dipole_eV": "How far joining raises the film's levels against the substrate's, from where a common vacuum level puts them."}, "search": ["the learned potential PET-MAD, with D3's dispersion, relaxed 32 placings of 4 pairs of endings, and has a work of separation of 2.20 J/m² for this one", "BAs(111)B is made neutral by a partly filled outer plane, and ends, before relaxing and in 4 cells of its face, in As₃, B₄ at 0.7 Å, As₄ at 2.8 Å", "BaAg₅ ends, before relaxing and in one cell of its face, in BaAg₂, Ag₃ at 2.3 Å"], "other_endings": ["in the same DFT with BAs ending in B, As₄ at 2.1 Å, B₄ at 2.8 Å and BaAg₅ ending in Ag₃, BaAg₂ at 2.3 Å, which ranks 0.80 J/m² behind: electron barrier 1.56 eV, hole barrier 0.20 eV, dipole −1.01 eV and work of separation 1.55 J/m², with a bare ionisation energy of 5.31 eV for BAs, a bare work function of 4.11 eV for BaAg₅ and Ag–B nearest across (its joined cell's furthest atom, of Ag, moved 1.66 Å; less sure, for charge in r²SCAN's own bands, states deep in a bare slab's gap, a rearranged joined cell and a rearranged bare slab)", "in the same DFT with BAs ending in B, As₄ at 2.1 Å, B₄ at 2.8 Å, which ranks 0.92 J/m² behind: electron barrier 1.39 eV, hole barrier 0.36 eV, dipole −2.00 eV and work of separation 1.42 J/m², with a bare ionisation energy of 5.31 eV for BAs and Ag–B nearest across (its joined cell's furthest atom, of B, moved 2.22 Å; less sure, for a field in a slab, states deep in a bare slab's gap, a rearranged joined cell and a rearranged bare slab)"], "bonding": "shortest distance across 2.53 Å (Ag–As, the film's atom first); contacts within 1.17 times their covalent radii and 0.7 Å of both atoms' shortest: Ag–As 4.2 per nm² at 2.53–2.57 Å, Ba–As 7.6 per nm² at 3.19–3.77 Å, Ba–B 4.2 per nm² at 3.20–3.43 Å", "structure": {"cell_A": [[0.0, 11.71, 0.0], [-10.141, -5.855, 0.0], [0.0, 0.0, 50.4]], "symbols": "As B B B B As As As As B B B B As As As As B B B B As As As As B B B B As As As As B B B B As As As As B B B B As As As As B B B B As As As As B B B B As As As As B B B B As As As As B B B B As As As As B B B B As As As As B B B B As As As As B B B B As As As As B B B B As As As As B B B B As As As As B B B B As As As As B B B B As As As As B B B B As As As As B B B B As As As As B B B B As As As As B B B B As As As As B B B B As As As As B B B B As As As As B B B B As As As Ag Ag Ag Ba Ag Ag Ag Ag Ag Ba Ag Ag Ag Ag Ag Ba Ag Ag Ag Ag Ag Ba Ag Ag Ag Ag Ag Ba Ag Ag Ag Ag Ag Ba Ag Ag Ag Ag Ag Ba Ag Ag Ag Ag Ag Ba Ag Ag Ag Ag Ag Ba Ag Ag Ag Ag Ag Ba Ag Ag Ag Ag Ag Ba Ag Ag Ag Ag Ag Ba Ag Ag", "substrate_atoms": 192, "positions_from_the_learned_potential_A": [[-1.66, 2.96, 7.53], [-5.05, 4.9, 9.31], [-3.17, 2.07, 9.02], [-8.43, 4.65, 9.08], [-6.97, 2.08, 9.03], [-8.47, 2.94, 10.18], [-6.72, 0.03, 9.54], [-5.06, 2.93, 9.54], [-3.38, 0.03, 9.54], [-6.76, 0.01, 11.75], [-8.45, 2.92, 12.1], [-3.38, 0.02, 11.75], [-5.07, 2.92, 11.76], [-6.74, 3.93, 12.52], [-5.07, 0.97, 12.46], [-3.41, 3.92, 12.52], [-1.69, 0.94, 12.53], [-5.07, 0.98, 14.58], [-6.76, 3.9, 14.58], [-1.69, 0.98, 14.58], [-3.38, 3.9, 14.58], [-5.07, 4.88, 15.27], [-3.38, 1.95, 15.27], [-8.45, 4.88, 15.27], [-6.76, 1.95, 15.27], [-3.38, 1.95, 17.34], [-5.07, 4.88, 17.34], [-6.76, 1.95, 17.34], [-8.45, 4.88, 17.34], [-6.76, 0.0, 18.03], [-8.45, 2.93, 18.03], [-3.38, 0.0, 18.03], [-5.07, 2.93, 18.03], [-8.45, 2.93, 20.1], [0.0, 0.0, 20.1], [-5.07, 2.93, 20.1], [-6.76, 5.85, 20.1], [-5.07, 0.98, 20.79], [-6.76, 3.9, 20.79], [-1.69, 0.98, 20.79], [-3.38, 3.9, 20.79], [-6.76, 3.9, 22.86], [-5.07, 0.98, 22.86], [-3.38, 3.9, 22.86], [-1.69, 0.98, 22.86], [-3.38, 1.95, 23.55], [-5.07, 4.88, 23.55], [-6.76, 1.95, 23.55], [-8.45, 4.88, 23.55], [-5.06, 4.87, 25.66], [-3.37, 1.94, 25.5], [-8.46, 4.88, 25.66], [-6.75, 1.94, 25.67], [-8.48, 2.91, 26.32], [-0.0, 0.0, 26.33], [-5.02, 2.89, 26.31], [-6.75, 5.89, 26.31], [-6.72, 0.02, 28.39], [-2.47, 2.45, 28.21], [-3.36, 0.9, 28.23], [-4.29, 2.44, 28.2], [-5.12, 0.93, 29.43], [-3.39, 3.97, 29.29], [-1.62, 0.97, 29.44], [-5.04, -2.9, 7.53], [-8.43, -0.96, 9.31], [-6.55, 7.93, 9.02], [-1.67, 4.65, 9.08], [-0.21, 2.08, 9.03], [-1.71, 2.94, 10.18], [-10.1, -5.82, 9.54], [-8.44, -2.93, 9.54], [-6.76, 5.88, 9.54], [-10.14, -5.84, 11.75], [-1.69, 2.92, 12.1], [-6.76, 5.87, 11.75], [-8.45, -2.94, 11.76], [-10.12, -1.92, 12.52], [-8.45, 6.82, 12.46], [-6.79, -1.94, 12.52], [-5.07, 6.8, 12.53], [-8.45, 6.83, 14.58], [0.0, 3.9, 14.58], [-5.07, 6.83, 14.58], [-6.76, -1.95, 14.58], [-8.45, -0.98, 15.27], [-6.76, -3.9, 15.27], [-1.69, 4.88, 15.27], [-10.14, -3.9, 15.27], [-6.76, 7.81, 17.34], [-8.45, -0.98, 17.34], [0.0, 1.95, 17.34], [-1.69, 4.88, 17.34], [0.0, 0.0, 18.03], [-1.69, 2.93, 18.03], [-6.76, 5.85, 18.03], [-8.45, -2.93, 18.03], [-1.69, 2.93, 20.1], [-3.38, 5.85, 20.1], [-8.45, -2.93, 20.1], [0.0, 5.85, 20.1], [-8.45, 6.83, 20.79], [0.0, 3.9, 20.79], [-5.07, 6.83, 20.79], [-6.76, -1.95, 20.79], [-10.14, -1.95, 22.86], [-8.45, 6.83, 22.86], [-6.76, -1.95, 22.86], [-5.07, 6.83, 22.86], [-6.76, 7.81, 23.55], [-8.45, -0.98, 23.55], [0.0, 1.95, 23.55], [-1.69, 4.88, 23.55], [-8.43, -0.97, 25.67], [-6.74, 7.8, 25.51], [-1.71, 4.88, 25.67], [-10.13, -3.92, 25.65], [-1.72, 2.89, 26.3], [-3.39, 5.86, 26.34], [-8.4, -2.96, 26.3], [-10.14, 0.05, 26.31], [-0.04, 0.03, 28.37], [-5.84, 8.28, 28.21], [-6.73, 6.73, 28.21], [-7.65, -3.4, 28.2], [-8.52, 6.77, 29.28], [-6.75, -1.88, 29.3], [-5.01, 6.78, 29.44], [-8.42, 2.96, 7.53], [-1.67, -0.96, 9.31], [-9.93, 2.07, 9.02], [-5.05, -1.2, 9.08], [-3.59, 7.94, 9.03], [-5.09, -2.92, 10.18], [-3.34, 5.89, 9.54], [-1.68, 8.78, 9.54], [-0.0, 5.88, 9.54], [-3.38, 5.87, 11.75], [-5.07, 8.77, 12.1], [-0.0, 5.87, 11.75], [-1.69, 8.77, 11.76], [-3.36, -1.92, 12.52], [-1.69, 6.82, 12.46], [-0.03, 9.77, 12.52], [-8.45, 0.94, 12.53], [-1.69, 6.83, 14.58], [-3.38, 9.76, 14.58], [-8.45, 0.98, 14.58], [0.0, 9.76, 14.58], [-1.69, -0.98, 15.27], [-0.0, 7.81, 15.27], [-5.07, -0.98, 15.27], [-3.38, 7.81, 15.27], [-10.14, 1.95, 17.34], [-1.69, -0.98, 17.34], [-3.38, 7.81, 17.34], [-5.07, -0.98, 17.34], [-3.38, 5.85, 18.03], [-5.07, 8.78, 18.03], [-10.14, -0.0, 18.03], [-1.69, 8.78, 18.03], [-5.07, -2.93, 20.1], [-6.76, -0.0, 20.1], [-1.69, 8.78, 20.1], [-3.38, 0.0, 20.1], [-1.69, 6.83, 20.79], [-3.38, 9.76, 20.79], [-8.45, 0.98, 20.79], [0.0, 9.76, 20.79], [-3.38, 9.76, 22.86], [-1.69, 6.83, 22.86], [-0.0, 9.76, 22.86], [-8.45, 0.98, 22.86], [-10.14, 1.95, 23.55], [-1.69, -0.98, 23.55], [-3.38, 7.81, 23.55], [-5.07, -0.98, 23.55], [-1.68, -0.97, 25.67], [-10.13, 1.96, 25.51], [-5.07, -0.98, 25.68], [-3.38, 7.79, 25.66], [-5.1, 8.75, 26.31], [-6.74, -0.0, 26.34], [-1.65, 8.76, 26.29], [-3.38, 0.05, 26.32], [-3.41, 5.87, 28.39], [-9.24, 2.52, 28.21], [-0.0, 6.8, 28.22], [-0.91, 8.36, 28.2], [-1.79, 6.82, 29.32], [-0.02, 9.89, 29.35], [-8.36, 0.97, 29.31], [-5.13, 3.46, 42.87], [-2.59, -0.93, 42.87], [-2.59, 1.99, 42.87], [-5.12, 0.53, 40.79], [-3.43, 3.46, 40.64], [-1.74, 0.54, 40.64], [-5.12, 3.46, 38.4], [-2.59, -0.94, 38.4], [-2.59, 1.99, 38.4], [-5.16, 0.55, 36.12], [-3.49, 3.44, 36.19], [-1.77, 0.48, 36.14], [-5.16, 3.54, 33.75], [-2.71, -0.87, 33.72], [-2.77, 1.93, 33.98], [-3.45, -1.89, 30.03], [-3.23, 3.45, 31.74], [-0.5, 2.77, 32.55], [-5.13, -2.39, 42.87], [-2.59, 4.92, 42.87], [-2.59, 7.85, 42.87], [-5.12, 6.38, 40.79], [-3.43, 9.31, 40.64], [-1.74, 6.39, 40.64], [-5.12, -2.4, 38.4], [-2.59, 4.92, 38.4], [-2.59, 7.85, 38.4], [-5.07, 6.38, 36.09], [-3.44, 9.34, 36.11], [-1.63, 6.44, 36.08], [-5.08, -2.27, 33.68], [-2.65, 4.88, 34.02], [-2.83, 7.83, 33.84], [-6.65, 3.87, 30.22], [-5.12, 6.47, 32.51], [-2.13, 6.19, 31.74], [-0.06, 6.39, 42.87], [-7.66, -3.86, 42.87], [-7.66, -0.93, 42.87], [-0.05, 3.46, 40.79], [-8.5, 0.53, 40.64], [-6.81, -2.39, 40.64], [-0.05, 6.38, 38.4], [-7.66, -3.86, 38.4], [-7.66, -0.94, 38.4], [-0.04, 3.37, 35.97], [-8.62, 0.58, 36.1], [-6.74, -2.41, 36.19], [-0.03, 5.9, 33.67], [-7.44, -3.89, 33.99], [-7.5, -0.91, 34.04], [-10.12, -1.91, 29.47], [-8.09, 0.39, 31.75], [-7.13, -2.35, 31.74], [-0.06, 0.53, 42.87], [-7.66, 2.0, 42.87], [-7.66, 4.92, 42.87], [-0.05, 9.31, 40.79], [-8.5, 6.39, 40.64], [-6.81, 3.46, 40.64], [-0.05, 0.53, 38.4], [-7.66, 1.99, 38.4], [-7.66, 4.92, 38.4], [-0.05, 9.34, 36.2], [-8.45, 6.34, 36.13], [-6.82, 3.52, 36.12], [-0.07, 0.32, 33.92], [-7.48, 1.99, 33.91], [-7.55, 4.97, 33.72], [-0.1, 8.88, 32.33], [-8.5, 6.78, 31.77], [-5.12, 0.7, 32.52]], "relaxed_positions_A": [[-1.66, 2.96, 7.53], [-5.05, 4.9, 9.31], [-3.17, 2.07, 9.02], [-8.43, 4.65, 9.08], [-6.97, 2.08, 9.03], [-8.47, 2.94, 10.18], [-6.72, 0.03, 9.54], [-5.06, 2.93, 9.54], [-3.38, 0.03, 9.54], [-6.76, 0.01, 11.75], [-8.45, 2.92, 12.1], [-3.38, 0.02, 11.75], [-5.07, 2.92, 11.76], [-6.74, 3.93, 12.52], [-5.07, 0.97, 12.46], [-3.41, 3.92, 12.52], [-1.69, 0.94, 12.53], [-5.07, 0.98, 14.58], [-6.76, 3.9, 14.58], [-1.69, 0.98, 14.58], [-3.38, 3.9, 14.58], [-5.07, 4.88, 15.27], [-3.38, 1.95, 15.27], [-8.45, 4.88, 15.27], [-6.76, 1.95, 15.27], [-3.38, 1.95, 17.34], [-5.07, 4.88, 17.34], [-6.76, 1.95, 17.34], [-8.45, 4.88, 17.34], [-6.76, 0.0, 18.03], [-8.45, 2.93, 18.03], [-3.38, 0.0, 18.03], [-5.07, 2.93, 18.03], [-8.45, 2.93, 20.1], [0.0, 0.0, 20.1], [-5.07, 2.93, 20.1], [-6.76, 5.85, 20.1], [-5.07, 0.98, 20.79], [-6.76, 3.9, 20.79], [-1.69, 0.98, 20.79], [-3.38, 3.9, 20.79], [-6.76, 3.9, 22.86], [-5.07, 0.98, 22.86], [-3.38, 3.9, 22.86], [-1.69, 0.98, 22.86], [-3.38, 1.95, 23.55], [-5.07, 4.88, 23.55], [-6.76, 1.95, 23.55], [-8.45, 4.88, 23.55], [-5.07, 4.86, 25.67], [-3.39, 1.93, 25.51], [-8.46, 4.87, 25.67], [-6.77, 1.93, 25.66], [-8.5, 2.89, 26.31], [-0.01, -0.01, 26.35], [-5.03, 2.88, 26.32], [-6.75, 5.89, 26.31], [-6.75, -0.01, 28.4], [-2.47, 2.42, 28.24], [-3.39, 0.83, 28.25], [-4.33, 2.43, 28.24], [-5.15, 0.9, 29.41], [-3.4, 3.96, 29.3], [-1.65, 0.88, 29.42], [-5.04, -2.9, 7.53], [-8.43, -0.96, 9.31], [-6.55, 7.93, 9.02], [-1.67, 4.65, 9.08], [-0.21, 2.08, 9.03], [-1.71, 2.94, 10.18], [-10.1, -5.82, 9.54], [-8.44, -2.93, 9.54], [-6.76, 5.88, 9.54], [-10.14, -5.84, 11.75], [-1.69, 2.92, 12.1], [-6.76, 5.87, 11.75], [-8.45, -2.94, 11.76], [-10.12, -1.92, 12.52], [-8.45, 6.82, 12.46], [-6.79, -1.94, 12.52], [-5.07, 6.8, 12.53], [-8.45, 6.83, 14.58], [0.0, 3.9, 14.58], [-5.07, 6.83, 14.58], [-6.76, -1.95, 14.58], [-8.45, -0.98, 15.27], [-6.76, -3.9, 15.27], [-1.69, 4.88, 15.27], [-10.14, -3.9, 15.27], [-6.76, 7.81, 17.34], [-8.45, -0.98, 17.34], [0.0, 1.95, 17.34], [-1.69, 4.88, 17.34], [0.0, 0.0, 18.03], [-1.69, 2.93, 18.03], [-6.76, 5.85, 18.03], [-8.45, -2.93, 18.03], [-1.69, 2.93, 20.1], [-3.38, 5.85, 20.1], [-8.45, -2.93, 20.1], [0.0, 5.85, 20.1], [-8.45, 6.83, 20.79], [0.0, 3.9, 20.79], [-5.07, 6.83, 20.79], [-6.76, -1.95, 20.79], [-10.14, -1.95, 22.86], [-8.45, 6.83, 22.86], [-6.76, -1.95, 22.86], [-5.07, 6.83, 22.86], [-6.76, 7.81, 23.55], [-8.45, -0.98, 23.55], [0.0, 1.95, 23.55], [-1.69, 4.88, 23.55], [-8.44, -0.98, 25.67], [-6.75, 7.79, 25.51], [-1.7, 4.87, 25.67], [-10.14, -3.92, 25.66], [-1.74, 2.87, 26.32], [-3.39, 5.84, 26.36], [-8.4, -2.97, 26.31], [-10.14, 0.05, 26.31], [-0.04, -0.01, 28.38], [-5.82, 8.29, 28.24], [-6.74, 6.69, 28.24], [-7.67, -3.41, 28.22], [-8.52, 6.73, 29.3], [-6.77, -1.9, 29.31], [-5.01, 6.76, 29.42], [-8.42, 2.96, 7.53], [-1.67, -0.96, 9.31], [-9.93, 2.07, 9.02], [-5.05, -1.2, 9.08], [-3.59, 7.94, 9.03], [-5.09, -2.92, 10.18], [-3.34, 5.89, 9.54], [-1.68, 8.78, 9.54], [-0.0, 5.88, 9.54], [-3.38, 5.87, 11.75], [-5.07, 8.77, 12.1], [-0.0, 5.87, 11.75], [-1.69, 8.77, 11.76], [-3.36, -1.92, 12.52], [-1.69, 6.82, 12.46], [-0.03, 9.77, 12.52], [-8.45, 0.94, 12.53], [-1.69, 6.83, 14.58], [-3.38, 9.76, 14.58], [-8.45, 0.98, 14.58], [0.0, 9.76, 14.58], [-1.69, -0.98, 15.27], [0.0, 7.81, 15.27], [-5.07, -0.98, 15.27], [-3.38, 7.81, 15.27], [-10.14, 1.95, 17.34], [-1.69, -0.98, 17.34], [-3.38, 7.81, 17.34], [-5.07, -0.98, 17.34], [-3.38, 5.85, 18.03], [-5.07, 8.78, 18.03], [-10.14, 0.0, 18.03], [-1.69, 8.78, 18.03], [-5.07, -2.93, 20.1], [-6.76, 0.0, 20.1], [-1.69, 8.78, 20.1], [-3.38, 0.0, 20.1], [-1.69, 6.83, 20.79], [-3.38, 9.76, 20.79], [-8.45, 0.98, 20.79], [0.0, 9.76, 20.79], [-3.38, 9.76, 22.86], [-1.69, 6.83, 22.86], [0.0, 9.76, 22.86], [-8.45, 0.98, 22.86], [-10.14, 1.95, 23.55], [-1.69, -0.98, 23.55], [-3.38, 7.81, 23.55], [-5.07, -0.98, 23.55], [-1.69, -0.98, 25.66], [-10.14, 1.95, 25.51], [-5.08, -0.99, 25.67], [-3.38, 7.79, 25.66], [-5.11, 8.73, 26.32], [-6.76, -0.01, 26.36], [-1.65, 8.75, 26.31], [-3.39, 0.03, 26.32], [-3.4, 5.85, 28.4], [-9.21, 2.49, 28.23], [-0.01, 6.74, 28.23], [-0.95, 8.34, 28.22], [-1.78, 6.79, 29.33], [-0.02, 9.85, 29.31], [-8.37, 0.94, 29.33], [-5.09, 3.6, 42.98], [-2.55, -0.79, 42.97], [-2.56, 2.13, 42.98], [-5.09, 0.67, 40.89], [-3.39, 3.6, 40.74], [-1.71, 0.67, 40.74], [-5.09, 3.59, 38.5], [-2.55, -0.8, 38.5], [-2.55, 2.13, 38.5], [-5.08, 0.68, 36.16], [-3.42, 3.57, 36.24], [-1.71, 0.66, 36.21], [-5.06, 3.57, 33.82], [-2.7, -0.74, 33.94], [-2.58, 2.07, 33.89], [-3.62, -1.97, 30.4], [-3.1, 3.75, 31.8], [0.08, 3.65, 32.94], [-5.09, -2.26, 42.98], [-2.55, 5.06, 42.97], [-2.56, 7.99, 42.98], [-5.09, 6.52, 40.89], [-3.39, 9.45, 40.74], [-1.71, 6.53, 40.74], [-5.09, -2.26, 38.5], [-2.55, 5.06, 38.5], [-2.55, 7.99, 38.5], [-5.09, 6.5, 36.07], [-3.42, 9.42, 36.2], [-1.72, 6.55, 36.25], [-5.09, -2.2, 33.8], [-2.5, 5.01, 34.09], [-2.76, 7.93, 33.85], [-6.56, 3.84, 30.41], [-5.27, 6.74, 32.64], [-1.63, 6.32, 31.85], [-0.02, 6.53, 42.98], [-7.62, -3.72, 42.97], [-7.63, -0.8, 42.98], [-0.02, 3.6, 40.89], [-8.46, 0.67, 40.74], [-6.78, -2.25, 40.74], [-0.02, 6.52, 38.5], [-7.62, -3.72, 38.5], [-7.62, -0.8, 38.5], [-0.01, 3.58, 36.27], [-8.47, 0.72, 36.27], [-6.73, -2.26, 36.29], [0.0, 6.43, 34.05], [-7.61, -3.66, 34.1], [-7.56, -0.75, 34.12], [-10.16, -2.02, 29.71], [-8.46, 0.47, 31.85], [-7.12, -2.17, 31.83], [-0.02, 0.67, 42.98], [-7.62, 2.14, 42.97], [-7.63, 5.06, 42.98], [-0.02, 9.45, 40.89], [-8.46, 6.52, 40.74], [-6.78, 3.6, 40.74], [-0.02, 0.67, 38.5], [-7.62, 2.13, 38.5], [-7.62, 5.06, 38.5], [-0.04, 9.46, 36.37], [-8.45, 6.48, 36.23], [-6.79, 3.62, 36.2], [-0.04, 0.83, 33.96], [-7.53, 2.15, 33.92], [-7.47, 5.11, 33.84], [-0.07, 9.47, 32.47], [-8.35, 6.86, 31.83], [-5.21, 0.68, 32.78]], "largest_force_eV_per_A": 0.072}, "notes_on_the_results": {"warnings": ["Alone, the slab of BAs has states deep in its gap, as a face that isn't fully reconstructed does. Its bare levels, the dipole and the work may therefore be far from a real surface's, and so may the line-up where the crystals hardly bond.", "The joined cell has rearranged, moving an atom of Ag in BaAg₅ by 3.7 Å, and another search could end elsewhere.", "The crystals have begun to react or mix, and the values include that. These atoms have lost at least half of their shortest bonds to their own crystal, and are bonded to the other: 1 Ba of BaAg₅ (from Ag to B)."], "why_null": "Values of bare_ionisation_energy_eV and bare_electron_affinity_eV that aren't known to be sound are left out."}, "run_times": ["structure search with the learned potential PET-MAD and D3 (264 atoms): 874 s on 16 vCPUs (AMD EPYC).", "r²SCAN+rVV10 potentials and edges of a bulk crystal in our DFT code (2 atoms): 4 s on 16 vCPUs (AMD EPYC).", "HSE06 band edges of a bulk crystal in our DFT code (2 atoms): 8 s on 16 vCPUs (Intel Xeon).", "r²SCAN+rVV10 relaxation of a slab in our DFT code, 7 runs (72 to 264 atoms): 92 to 2,518 s each on 16 vCPUs (AMD EPYC, Intel Xeon).", "r²SCAN+rVV10 single point of a slab in our DFT code, 3 runs (264 atoms): 554 to 815 s each on 60 vCPUs (Intel Xeon).", "r²SCAN+rVV10 single point of a slab in our DFT code, 4 runs (72 to 192 atoms): 148 to 398 s each on 16 vCPUs (AMD EPYC, Intel Xeon).", "HSE06 band edges of BAs, at listed points and over the zone, in our DFT code (2 atoms): 9 s on 16 vCPUs (AMD EPYC)."]}